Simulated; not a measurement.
{"series": "Thermal ALD on β-Mo₂N(001) from Mo(CO)6", "what_changes": "the co-reactant", "about": "These values are gathered from the members' own records, and the series may have further members that aren't given here. A pair of members is compared in the methods that have both. The methods disagree on it if two put it in opposite orders, each by more than any stated margin, and it's otherwise too close to tell if one is within that margin. Signs are counted likewise. A percentage is null where the mean size is within the margin. Agreement between methods doesn't show that they're right.", "quantities": [{"quantity": "the width of the film's window of self-limited growth up to 400 °C, in K (25 for each temperature in it)", "methods_and_checks": ["Our own mean-field simulations of thermal ALD on one face of the film, every 25 °C from 50 to 650 °C, with rate constants from plane-wave DFT: rev-vdW-DF2's structures and vibrations, and each functional's single points. Doses are 10 Pa of the precursor for 2 s and 100 Pa of each co-reactant for 10 s. optB88-vdW is close kin to rev-vdW-DF2, and RPBE has no dispersion, which can give a molecule a false barrier to landing. The model has only the film's own surface and buries free carbon only where a quantity says so, so it can miss the decomposition that ends a real window. It assumes that by-products never return, so that an uphill cycle can run, that a dose of Si or B limits itself, and that just one layer of a compound film can react in a cycle, and mixes freely. It also assumes that H and a co-reactant's own species don't crowd the precursor's, though in DFT's layers they do. Many windows rest on that, so a note gives rev-vdW-DF2's value with shared crowding where it differs. Each cycle has its own list of steps, whose choice can change a carbon-bearing precursor's growth hundreds of times, and decide whether there is any. A full layer can jam, since a step's products need their whole size in it, which can give a false lack of growth. Growth can be very sensitive to those sizes: making one residue 7% smaller cut one cycle's a hundredfold, and giving fragments that differ only in H their own sizes, in place of one, moved some onsets by over 200 K, in several functionals alike. Growth counts as the film's where it's near its composition, the precursor doesn't go on depositing with its residues, and no one foreign solid stays favoured, with over one atom a nm² of its foreign elements on the face, through all the doses (in unlimited growth, the precursor's) of the last cycle, or of most of the last ones where they swing. One usually is after some dose, so a real film may be impure. Growth doesn't count as self-limited where a longer dose of the precursor, or of a co-reactant with Al or Zn, was found to raise the deposit steeply, to several layers. All four functionals put every checked deposition from a halide, a carbonyl or RuO4 too far uphill, by about half of its enthalpy's mean size, so a lack of growth, or etching, may be false even where they agree. This model missed our pass mark against published processes (70% of each outcome right, and temperatures within 50 K, better than guessing their median and 75% in order). So did an earlier version, whose cases guided its changes. It ran at its own doses, on flat faces, and is fitted to no case, but wasn't built blind to any. Growth counted, self-limited or not, at any temperature that the paper tried, unless one foreign solid stayed favoured. The figures are rev-vdW-DF2's. Its new cases are too few for a pass. Of 6 processes that grew the metal, it grew it in 3, but all of those are just old cases with one more dose. In 6 that grew an oxide or a nitride, it grew no metal, but nothing else either. For 7 precursors, its temperatures of decomposition were a mean 219 K from the published ones (42% of the absolute temperature; +162 K with its sign), or 120 K (23%; +40 K) if their carbon can become graphite, against 85 K for guessing their median. Many of the published ones are only upper bounds, and one is disputed. On the old cases, which are no test of the changes, it grew the metal in 19 of the 24 that did (RPBE in 4, and rev-vdW-DF2 in 2 if every adsorbate crowds every other), and wrongly in 3 of the 11 that didn't. It was off by 78 K (16%; +58 K) in 18 lowest reported temperatures of growth, against 47 K for guessing, and by 267 K (50%; +255 K) in 8 of decomposition, or 126 K (24%; +37 K) with graphite, against 86 K. Temperatures outside 50 to 650 °C count as those ends, and without graphite 9 of the 15 precursors didn't decompose below 650 °C. Most of the processes that grew the metal burn the ligands of Ru, Rh or Ir, and none confirms the model's growth from a chloride, or of a silicide or an aluminide. The model also missed our pass mark on published processes for Co, Cu, Ni, Pt, W and four nitrides, with no silicide or aluminide among them. They were listed beforehand, but the model was then changed after runs on closely related cycles, and a few weren't calculated. In rev-vdW-DF2 it grew the metal in 13 of 15 that did (7 if every adsorbate crowds every other, and 4 in RPBE), though two of those were only a Cu precursor's own decomposition. The count stayed at 13 until more of nitrogen's steps were added, which made it 14, but that came after these results had been seen, so the gain is no test. It grew the metal in just 2 of 12 more that had been set aside as poorer tests. It grew a conducting nitride in 2 of 10 that did, and only from 450 °C. Of 28 that gave an oxide, another nitride or nothing, it wrongly grew the conductor in 11 (4 with that crowding), and nothing in 14. With O₂ or O₃ as the only co-reactant, all 12 processes of Co, Cu, Ni and W really gave oxides, but it gave the metal in 7. It was off by a mean 122 K (23% of the absolute temperature; +89 K with its sign) in 11 lowest reported temperatures of growth, most of all on the nitrides, against 79 K for guessing their median. In 11 temperatures of decomposition, many only bounds and none on Cu or Ni, it was off by 264 K (51%; +264 K), or 135 K (26%; +84 K) with graphite, against 66 K. Those figures count as 650 °C the 2 that didn't grow below that, and the 7 that didn't decompose (1 with graphite)."], "members": [{"member": "(CH3)2NNH2", "note": "On a nitride the model has only some of the states through which a real cycle may run, and the metal has to lose its halogens and organic ligands before it joins the film. That can decide the outcome, so a lack of growth may be false. In rev-vdW-DF2 a deposit of another composition grows at 650 °C, which doesn't count as the film. At 650 °C the solids gain 0.85 N for each Mo. Any metal from the precursor by itself grows at this compound face's rates, though it would soon cover the face, so such growth may be false. The precursor's carbon has no sink in the model's main runs, so any that stays shuts the face, and limits the growth by assumption. A lack of deposition by the precursor alone, or a window's upper end, is therefore no sign that it's stable. In the other limit, if its carbon can also become graphite with no barrier, which may be too easy, the precursor alone first goes on depositing at 225 °C in rev-vdW-DF2. Only bare C atoms and chains become graphite, so any other fragments can jam the face, and delay that by over 100 K. Near or below the simulated amounts of C*, DFT's layers rebuild the face or react, so their saturation is unsure, and a real face may go on reacting.", "rev-vdW-DF2": 0.0, "r²SCAN+rVV10": 0.0, "optB88-vdW": 0.0, "RPBE": 0.0}, {"member": "(CH3)3CNH2", "note": "On a nitride the model has only some of the states through which a real cycle may run, and the metal has to lose its halogens and organic ligands before it joins the film. That can decide the outcome, so a lack of growth may be false. In rev-vdW-DF2 a deposit of another composition grows at 225 to 625 °C, which doesn't count as the film. At 225 °C the solids gain 0 N for each Mo. Any metal from the precursor by itself grows at this compound face's rates, though it would soon cover the face, so such growth may be false. The precursor's carbon has no sink in the model's main runs, so any that stays shuts the face, and limits the growth by assumption. A lack of deposition by the precursor alone, or a window's upper end, is therefore no sign that it's stable. In the other limit, if its carbon can also become graphite with no barrier, which may be too easy, the precursor alone first goes on depositing at 225 °C in rev-vdW-DF2. Only bare C atoms and chains become graphite, so any other fragments can jam the face, and delay that by over 100 K.", "rev-vdW-DF2": 0.0, "r²SCAN+rVV10": 0.0, "optB88-vdW": 0.0, "RPBE": 0.0}, {"member": "H2 and then NH3", "note": "On a nitride the model has only some of the states through which a real cycle may run, and the metal has to lose its halogens and organic ligands before it joins the film. That can decide the outcome, so a lack of growth may be false. In rev-vdW-DF2 a deposit of another composition grows at 200 to 650 °C, which doesn't count as the film. At 200 °C the solids gain 1.0 N for each Mo. Any metal from the precursor by itself grows at this compound face's rates, though it would soon cover the face, so such growth may be false. The precursor's carbon has no sink in the model's main runs, so any that stays shuts the face, and limits the growth by assumption. A lack of deposition by the precursor alone, or a window's upper end, is therefore no sign that it's stable. In the other limit, if its carbon can also become graphite with no barrier, which may be too easy, the precursor alone first goes on depositing at 225 °C in rev-vdW-DF2. Only bare C atoms and chains become graphite, so any other fragments can jam the face, and delay that by over 100 K. In rev-vdW-DF2 at 50 and 250 to 400 °C a dose converts or removes nearly all of the main solid in the one layer within reach, so with a deeper reach it might go on. Near or below the simulated amounts of N*, DFT's layers rebuild the face or react, so their saturation is unsure, and a real face may go on reacting.", "rev-vdW-DF2": 0.0, "r²SCAN+rVV10": 0.0, "optB88-vdW": 0.0, "RPBE": 0.0}, {"member": "N2H4", "note": "On a nitride the model has only some of the states through which a real cycle may run, and the metal has to lose its halogens and organic ligands before it joins the film. That can decide the outcome, so a lack of growth may be false. In rev-vdW-DF2 a deposit of another composition grows at 225 to 650 °C, which doesn't count as the film. At 225 °C the solids gain 1.0 N for each Mo. Any metal from the precursor by itself grows at this compound face's rates, though it would soon cover the face, so such growth may be false. The precursor's carbon has no sink in the model's main runs, so any that stays shuts the face, and limits the growth by assumption. A lack of deposition by the precursor alone, or a window's upper end, is therefore no sign that it's stable. In the other limit, if its carbon can also become graphite with no barrier, which may be too easy, the precursor alone first goes on depositing at 225 °C in rev-vdW-DF2. Only bare C atoms and chains become graphite, so any other fragments can jam the face, and delay that by over 100 K. At 225 °C in r²SCAN+rVV10, where no growth is given, Mo starts to deposit within 200 more cycles, though perhaps not as the pure film. A functional was run so long at one temperature at most, so growth may start late at others too. In rev-vdW-DF2 at 250 to 400 °C a dose converts or removes nearly all of the main solid in the one layer within reach, so with a deeper reach it might go on. Near or below the simulated amounts of N*, DFT's layers rebuild the face or react, so their saturation is unsure, and a real face may go on reacting.", "rev-vdW-DF2": 0.0, "r²SCAN+rVV10": 0.0, "optB88-vdW": 0.0, "RPBE": 0.0}, {"member": "NH3", "note": "On a nitride the model has only some of the states through which a real cycle may run, and the metal has to lose its halogens and organic ligands before it joins the film. That can decide the outcome, so a lack of growth may be false. In rev-vdW-DF2 a deposit of another composition grows at 225 to 650 °C, which doesn't count as the film. At 225 °C the solids gain 1.0 N for each Mo. Any metal from the precursor by itself grows at this compound face's rates, though it would soon cover the face, so such growth may be false. The precursor's carbon has no sink in the model's main runs, so any that stays shuts the face, and limits the growth by assumption. A lack of deposition by the precursor alone, or a window's upper end, is therefore no sign that it's stable. In the other limit, if its carbon can also become graphite with no barrier, which may be too easy, the precursor alone first goes on depositing at 225 °C in rev-vdW-DF2. Only bare C atoms and chains become graphite, so any other fragments can jam the face, and delay that by over 100 K. At 225 °C in r²SCAN+rVV10, where no growth is given, Mo starts to deposit within 200 more cycles, though perhaps not as the pure film. A functional was run so long at one temperature at most, so growth may start late at others too. In rev-vdW-DF2 at 250 to 400 °C a dose converts or removes nearly all of the main solid in the one layer within reach, so with a deeper reach it might go on. Near or below the simulated amounts of N*, DFT's layers rebuild the face or react, so their saturation is unsure, and a real face may go on reacting.", "rev-vdW-DF2": 0.0, "r²SCAN+rVV10": 0.0, "optB88-vdW": 0.0, "RPBE": 0.0}, {"member": "NH3 and then H2", "note": "On a nitride the model has only some of the states through which a real cycle may run, and the metal has to lose its halogens and organic ligands before it joins the film. That can decide the outcome, so a lack of growth may be false. In rev-vdW-DF2 a deposit of another composition grows at 225 to 650 °C, which doesn't count as the film. At 225 °C the solids gain 1.0 N for each Mo. Any metal from the precursor by itself grows at this compound face's rates, though it would soon cover the face, so such growth may be false. The precursor's carbon has no sink in the model's main runs, so any that stays shuts the face, and limits the growth by assumption. A lack of deposition by the precursor alone, or a window's upper end, is therefore no sign that it's stable. In the other limit, if its carbon can also become graphite with no barrier, which may be too easy, the precursor alone first goes on depositing at 225 °C in rev-vdW-DF2. Only bare C atoms and chains become graphite, so any other fragments can jam the face, and delay that by over 100 K. In rev-vdW-DF2 at 250 to 400 °C a dose converts or removes nearly all of the main solid in the one layer within reach, so with a deeper reach it might go on. Near or below the simulated amounts of N*, DFT's layers rebuild the face or react, so their saturation is unsure, and a real face may go on reacting.", "rev-vdW-DF2": 0.0, "r²SCAN+rVV10": 0.0, "optB88-vdW": 0.0, "RPBE": 0.0}], "agreement": {"margin": 25.0, "all methods but RPBE": {"on_each_member's_sign": {"agree": 0, "disagree": 0, "too_close_to_tell": 6}, "on_each_pair's_order": {"agree": 0, "disagree": 0, "too_close_to_tell": 15}}, "all methods": {"on_each_member's_sign": {"agree": 0, "disagree": 0, "too_close_to_tell": 6}, "on_each_pair's_order": {"agree": 0, "disagree": 0, "too_close_to_tell": 15}}, "r²SCAN+rVV10 against rev-vdW-DF2": {"on_each_member's_sign": {"agree": 0, "disagree": 0, "too_close_to_tell": 6}, "on_each_pair's_order": {"agree": 0, "disagree": 0, "too_close_to_tell": 15}, "mean_difference": 0.0, "mean_absolute_difference_as_percent_of_the_mean_size": null, "mean_absolute_difference_in_changes_between_members_as_percent_of_their_mean_size": null}, "optB88-vdW against rev-vdW-DF2": {"on_each_member's_sign": {"agree": 0, "disagree": 0, "too_close_to_tell": 6}, "on_each_pair's_order": {"agree": 0, "disagree": 0, "too_close_to_tell": 15}, "mean_difference": 0.0, "mean_absolute_difference_as_percent_of_the_mean_size": null, "mean_absolute_difference_in_changes_between_members_as_percent_of_their_mean_size": null}, "RPBE against rev-vdW-DF2": {"on_each_member's_sign": {"agree": 0, "disagree": 0, "too_close_to_tell": 6}, "on_each_pair's_order": {"agree": 0, "disagree": 0, "too_close_to_tell": 15}, "mean_difference": 0.0, "mean_absolute_difference_as_percent_of_the_mean_size": null, "mean_absolute_difference_in_changes_between_members_as_percent_of_their_mean_size": null}}}]}